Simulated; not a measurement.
{"reaction": "Ni(iPr-dad)2 + H → Ni(CH3CH(CH3)NCHCHNC(CH3)CH3)(iPr-dad) + H2", "what": "Abstraction in the gas: H takes H from C.", "abbreviations": {"iPr-dad": "1,4-diisopropyl-1,4-diazabutadiene, C8H16N2"}, "about": "One reaction of two uncharged molecules in the gas. The first is a precursor for atomic layer or chemical vapour deposition, a fragment of one or the product of its earlier exchanges, and the other a co-reactant, etchant, by-product or radical that it may meet. Such reactions run where doses overlap, and are only analogues of those on a surface. The reaction was listed by rule, so the same pair may react faster in another way, and its molecules may never have been made. Each is taken as a monomer, though some, such as BH3 and many of Al's, dimerise. Formulas show which atoms are joined, and no multiple bonds.", "method": {"program": "PySCF 2.15.1, in Gaussian basis sets with density fitting. Elements beyond Kr have scalar-relativistic core potentials, and lighter ones no relativity.", "search": "The learned potential OrbMol-v2 searched each molecule's shapes, conformers and spins. It sought the path from random guesses with the bonds half made, and by drawing the free molecules together, and followed each saddle down on both sides. Isomers of one complex are taken to interconvert freely.", "structures": "The lowest few forms of each molecule and the lowest path's saddles were relaxed in ωB97X-D3(BJ), in def2-TZVP with def2-SVP on C and H. So were that path's intermediates, and the reactants' complex and the deepest one where the potential binds them by over 34 kJ/mol, in one whole spin. That functional also gave the harmonic vibrations (by finite differences), the dipoles, the Mayer bond orders and the Hirshfeld charges, whose free atoms are spherical, spin-restricted Hartree–Fock ones."}, "no_result": "Ni(CH3CH(CH3)NCHCHNC(CH3)CH3)(iPr-dad) has no result, as its calculation crashed, or ran out of time or memory. So no path was sought.", "run_times": ["search over shapes, conformers and spins, with the learned potential OrbMol-v2, 2 runs (52 to 53 atoms): 577 to 1,147 s each on 16 vCPUs (AMD EPYC, Intel Xeon).", "a molecule's relaxations in PySCF, with no result as it passed its time limit, 2 runs: 60,004 s each on 32 vCPUs (AMD EPYC).", "ωB97X-D3(BJ) relaxations and vibrations, and single points in four functionals, in PySCF (53 atoms): 46,804 s on 60 vCPUs (Intel Xeon).", "ωB97X-D3(BJ) relaxations and vibrations, and single points in four functionals, in PySCF, 2 runs (1 to 2 atoms): 3 to 8 s each on 4 vCPUs (AMD EPYC).", "a molecule's relaxations in PySCF, with no result as it passed its time limit: 60,004 s on 60 vCPUs (AMD EPYC).", "search over shapes, conformers and spins, with the learned potential OrbMol-v2 (2 atoms): 12 s on 4 vCPUs (Intel Xeon)."]}